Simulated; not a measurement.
{"property": "local vibrational modes of a defect", "host": "α-quartz SiO₂", "formula": "SiO2", "defect": "B on a site of Si paired with an interstitial K", "symbol": "B_Si–K_i", "charge": "0", "space_group_of_the_host": "P3_221", "series": ["Local modes of B on a site of Si paired with another defect, in α-quartz SiO₂", "Local modes of B_Si–K_i in α-quartz SiO₂, by charge", "Local modes of B_Si–K_i(0) across hosts"], "method": "Every value is calculated by DFT, and not measured, in the plane-wave PAW program VASP 6.6.1, and is in the meta-GGA r²SCAN unless it's under another method's name. The cell has 72 sites, on the lattice of r²SCAN in our DFT code, with one mean-value k-point, a cutoff of 500 eV and the PAW files B_GW, K_sv_GW, O_GW_new and Si. Each run began with a rough one in PBEsol. The form and spin that it starts from were the lowest at this charge in HSE06, in a search of many sites, shapes and spins in our DFT code, on an earlier build, in which this charge is stable for some Fermi levels. That leaves out states whose carrier spreads into the host's bands. Such a search misses a lower form in about 4% of cases. r²SCAN relaxed that start, and moved the light atom (B#1) by ±0.02 Å along three axes. The other force constants began as the perfect supercell's in r²SCAN, with guessed springs for new bonds. Those that a local mode needs were then calculated, by further moves along it, until at least 95% of it lay along calculated moves. That analysis is by our own code. To compare methods, the screened hybrid HSE06 and the GGAs PBEsol and RPBE were each set to relax the defect in that cell, and to move it there along the highest of those modes, up to three (only the highest of a degenerate set), allowing for a small change in their shape. All keep that one lattice. Each method's own would change its values. There is no dispersion term, spin–orbit coupling, temperature or zero-point expansion of the lattice.", "lab_check": "For modes of heavier atoms, r²SCAN passed a check against 45 measured lines in semiconductors, with none in an oxide. It found no mode for one. Its harmonic values of the rest were 2.0% off on average and 9% at worst, and its changes between defects in one host were 8% off, with the right sign in 269 of the 270 that were over 3%. HSE06 was about 2% off, and PBEsol and RPBE 3 to 4% too low. Over both H and heavier atoms, 45 isotope shifts were 4.6% off. Most of the measured lines were read in abstracts, reviews and tables, and no mode in a gap of the host's bands was among them.", "known_error": "In 95 defects in oxides, nitrides and other crystals with wide gaps, a cell of about twice this size changed local modes by 0.5% on average and 2.6% at most, but for one that relaxed otherwise. A 2×2×2 k-mesh changed those of about 120 defects by 0.2% on average and 3% at most. Harder PAW files at 950 eV changed 115 defects' modes by 0.5% on average and 7% at most. Moving every atom changed three defects' by at most 0.2%. A mode near a band's edge can count as local in one cell and not in another, and one can be missed if it's weakly localised, above all in a gap, or if it lies mostly on a displaced neighbour. Under 1,000 cm⁻¹ HSE06's values, which come from its forces, are now and then rough. ", "definitions": "A local mode here lies outside the perfect crystal's phonon bands (over 1% above their top, or in a gap and 2.5% clear of them), and has at least 30% of its kinetic energy on the light atoms and their neighbours. The defect's other atoms may have modes of their own, which are given apart, and only where they were calculated and lie over 2% above the bands. The point group is that of the atoms within about 3 Å of the defect, to 0.05 Å. Modes that it makes degenerate are given as one, at their mean, since the cell's shape and its k-points can split them, and can lower the point group too. Wavenumbers are harmonic unless they're called anharmonic, and are for each element's commonest isotope. Whether a mode shows in infrared absorption or Raman scattering isn't calculated. A light atom's force constants and own wavenumbers are with every other atom held, along its three principal axes, and aren't lines of a spectrum. Its quartiles are those of the wavenumbers among which its kinetic energy along that axis is shared once all atoms move. Inside the host's bands these are rough, since they rest mostly on the perfect crystal's force constants, and are no sharp lines. A small v is a vacancy.", "notes": ["In the search r²SCAN preferred a somewhat different structure, so in r²SCAN this one may be metastable."], "structure_in_r²SCAN": {"shape": "One B lies 0.39 Å from a 4-fold site of Si, with 4 O at 1.43 to 1.51 Å. One K lies between the sites, with 7 O at 2.36 to 3.09 Å, 1 B at 2.90 Å and 3 Si at 2.90 to 3.05 Å. Those two atoms are 2.90 Å apart.", "point_group": "C1", "atoms_Å": {"B#1": "0.000 0.000 0.000", "O#2": "-0.834 0.575 -1.005", "O#3": "0.254 0.891 1.098", "O#4": "1.301 -0.430 -0.632", "O#5": "-0.673 -1.233 0.566", "O#6": "3.496 -3.541 1.027", "K#7": "1.336 -2.469 0.710", "Si#8": "1.309 1.917 1.670", "O#9": "-0.196 -2.696 2.786", "Si#10": "-2.154 0.013 -1.690"}, "largest_force_left_eV/Å": 0.008}, "electrons_in_r²SCAN": {"net_spin_μB": 0, "least_gap_within_one_spin_at_the_k_point_eV": 6.24, "energies_of_other_net_spins_above_it_unrelaxed_eV": {"2 μB": 6.68}}, "top_of_the_host's_phonon_bands_in_r²SCAN": "1226 cm⁻¹, from the force constants of a perfect cell of 144 sites. Those lack the long-range field of the longest longitudinal optical waves, which may lie higher, or in a gap. Without that field a gap among the optical bands can also close, and a mode in it then isn't listed.", "local_modes": [{"r²SCAN_wavenumber_cm⁻¹": 969, "degeneracy": 1, "lies": "in the gap between the host's phonon bands, from 861 to 1062 cm⁻¹", "shares_of_its_kinetic_energy": {"B#1": 0.36, "Si#10": 0.16, "O#2": 0.09, "Si#8": 0.08, "O#9": 0.07, "O#3": 0.04, "O#5": 0.04, "O#4": 0.03}, "moves_for_a_longest_of_1": {"B#1": "0.58 -0.12 0.81", "O#2": "0.33 0.25 0.06", "O#3": "0.18 0.23 0.01", "O#4": "0.04 0.08 -0.20", "O#5": "0.05 0.13 -0.22", "Si#8": "-0.19 -0.20 -0.11", "O#9": "-0.20 0.25 -0.20", "Si#10": "-0.36 -0.13 -0.19"}, "changes_of_bonds_with_those_moves": {"B#1–O#2": 0.83, "B#1–O#3": -0.46, "B#1–O#5": -0.35}, "direction_of_B#1's_move": "36° from the c axis", "isotopes_in_r²SCAN": [{"change": "¹⁰B in place of ¹¹B at B#1", "wavenumber_cm⁻¹": 980, "shift_cm⁻¹": 11.1}], "by_method_cm⁻¹": {"r²SCAN": 969, "HSE06": 981, "PBEsol": 950, "RPBE": 939}, "methods'_range_as_%_of_their_mean": 4.3}, {"r²SCAN_wavenumber_cm⁻¹": 898, "degeneracy": 1, "lies": "in the gap between the host's phonon bands, from 861 to 1062 cm⁻¹, but so near them that the longest longitudinal optical waves, which the cell lacks, may reach it", "shares_of_its_kinetic_energy": {"B#1": 0.64, "Si#8": 0.1, "O#2": 0.04, "O#3": 0.04, "O#4": 0.02}, "moves_for_a_longest_of_1": {"B#1": "0.24 -0.92 -0.30", "O#2": "-0.05 0.20 -0.04", "O#3": "-0.17 0.04 0.08", "O#4": "-0.07 0.13 0.03", "O#5": "-0.01 0.12 0.06", "Si#8": "0.18 0.14 0.09", "O#9": "-0.07 0.08 -0.04", "Si#10": "-0.05 -0.08 0.00"}, "changes_of_bonds_with_those_moves": {"B#1–O#2": 0.44, "B#1–O#3": 0.82, "B#1–O#4": -0.7, "B#1–O#5": -0.6}, "direction_of_B#1's_move": "73° from the c axis", "isotopes_in_r²SCAN": [{"change": "¹⁰B in place of ¹¹B at B#1", "wavenumber_cm⁻¹": 926, "shift_cm⁻¹": 28.0}, {"change": "³⁰Si in place of ²⁸Si at Si#8", "wavenumber_cm⁻¹": 895, "shift_cm⁻¹": -3.1}], "by_method_cm⁻¹": {"r²SCAN": 898, "HSE06": 919, "PBEsol": 894, "RPBE": 876}, "methods'_range_as_%_of_their_mean": 4.8}], "light_atoms_in_r²SCAN": [{"atom": "B#1", "neighbours_Å": {"O#2": 1.427, "O#3": 1.436, "O#4": 1.508, "O#5": 1.514}, "principal_axes": [{"axis": "0.56 0.03 0.83", "force_constant_eV/Å²": 37.4, "own_wavenumber_cm⁻¹": 961, "quartiles_cm⁻¹": [970, 970, 1100]}, {"axis": "-0.30 0.94 0.17", "force_constant_eV/Å²": 27.8, "own_wavenumber_cm⁻¹": 829, "quartiles_cm⁻¹": [750, 900, 900]}, {"axis": "0.78 0.34 -0.53", "force_constant_eV/Å²": 21.0, "own_wavenumber_cm⁻¹": 721, "quartiles_cm⁻¹": [700, 770, 790]}]}], "bonds_by_method_Å": {"mean from B#1 to O#2 and O#3": {"r²SCAN": 1.432, "HSE06": 1.43, "PBEsol": 1.437, "RPBE": 1.442}}, "host_crystal": {"primitive_cell_Å": ["4.9192 0.0000 0.0000", "-2.4596 4.2602 0.0000", "0.0000 0.0000 5.4160"], "supercell_matrices": {"72 sites": [[-1, -2, -1], [1, 2, -1], [2, 0, -1]]}}, "run_times": ["r²SCAN relaxation, force constants and local modes, in VASP, in the small cell (73 atoms): 4,628 s on 16 vCPUs (AMD EPYC).", "HSE06 relaxation and displacements, in VASP, in the small cell (73 atoms): 5,021 s on 16 vCPUs (AMD EPYC).", "PBEsol relaxation and displacements, in VASP, in the small cell (73 atoms): 534 s on 16 vCPUs (AMD EPYC).", "RPBE relaxation and displacements, in VASP, in the small cell (73 atoms): 506 s on 16 vCPUs (AMD EPYC).", "r²SCAN single point at another spin, in VASP, in the small cell (73 atoms): 111 s on 16 vCPUs (AMD EPYC)."]}